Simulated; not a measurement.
{"material": "C2/m Hf₂Te(100) on Pnma YCrO₃(100)", "family": "metals on semiconductors and insulators", "design": {"substrate": "YCrO3", "film": "Hf2Te", "fit": 1}, "method": "One abrupt interface between two stoichiometric slabs in vacuum, at 0 K, with the film strained to the substrate. Indices are on the axes of each space group's standard setting. Each crystal was relaxed beforehand in r²SCAN+rVV10 in VASP. The learned potential PET-MAD ranked its faces and endings, and with D3 chose the arrangement, and but for magnetic metals and some other magnets set the film's thinning and inner displacements and each slab's far face, which DFT holds as they are. r²SCAN+rVV10 in our DFT code (PAW, 480 eV, dipole correction) relaxed up to 6 Å on each side of the interface, and the same atoms of each slab alone, for up to three pairs of endings. The values are those of the pair with the highest work of separation less the cost of its two cuts, which is the potential's less what the bare slabs gain in DFT. Band edges are those of the unstrained bulk crystals in HSE06, plus any spin–orbit shift from r²SCAN in VASP, lined up by the atoms' potentials in each slab's middle, and followed to the interface along any field there.", "check_against_measurements": {"summary": "The barriers were compared with published measurements on 249 pairs, whatever face was measured and with a pair's two barriers related by its measured gap, and were 0.45 eV off for electrons and 0.53 for holes (root mean square), with the largest misses on wide gaps. Their differences between two substrates under one metal beat predicting none, though for electrons only narrowly without the gaps of over 5 eV, but those between two metals on one substrate didn't: they were 0.44 eV off against 0.38, though 70% of those measured at 0.2 eV or more had the right sign. The works were compared with those of 62 pairs, mostly from liquid drops on ceramics or glass and then raised by 28% (the median by which the solid metals' calculated surface energies exceed their liquids' measured surface tensions), and were 0.76 J/m² too high on average, most of all on nitrides, SiC and diamond, and their differences were worse than predicting none (1.04 against 0.54 J/m²). The dipole is unchecked. Where two metals' barriers were calculated to differ by 0.65 eV or more, the measured difference was typically a third of that, so a ranking of metals is the calculation's, and may not hold in real contacts. The 25 electron barriers that were calculated at 0.6 eV or less, with 1.5 eV or more for holes, were 0.5 eV too low on average. About a fifth of the library was added after this comparison: most of its magnets, ordered alloys and semimetals, every crystal of over 24 atoms, and those with Pr, Nd or a noble gas. Eleven electron barriers with those metals, seven of them Cr's, were then 0.77 eV off, or 0.43 without Cr on BN, which was 2.2 eV too low. Three more were stopped unfinished.", "properties": {"electron barrier": {"bar": "missed, with an error in a change of substrate of 0.63 eV, against a bar of 0.40 and 1.31 for predicting no change", "least_change_taken_as_resolved": "0.65 eV"}, "hole barrier": {"bar": "missed, with an error in a change of substrate of 0.80 eV, against a bar of 0.40 and 1.71 for predicting no change", "least_change_taken_as_resolved": "0.8 eV"}}, "failed": {"a barrier's change between two metals on one substrate": "an error of 0.44 eV, against a bar of 0.40 and 0.38 for predicting no change", "work of separation": "an error in a change of 1.04 J/m², against a bar of 0.45 and 0.54 for predicting no change"}}, "known_limit": "Against measurements of liquid metals on crystals with a gap, this method's works of separation did worse than predicting no change. They are those of ideal, clean faces, and can be many times the measured ones, above all on diamond, SiC and nitrides.", "warnings": ["HSE06 can miss a magnet's gap by over 1 eV. It makes those of iron(III)'s and chromium(III)'s oxides too wide, and those of manganese(II)'s compounds too narrow.", "Nothing tests how far the two crystals would react in time, or whether this interface could be grown. Other faces, endings or oxygen contents can give very different values."], "caution": "Some of these results are doubtful; see the notes after them.", "substrate": {"formula": "YCrO3", "space_group": "Pnma", "lattice_lengths_A": [5.527, 7.524, 5.227], "face": "(100)", "cells_in_the_ending": 1, "outer_planes_before_relaxing": "O₂, YO at 0.8 Å, Cr₂O at 1.2 Å, Y at 1.5 Å", "on_the_relaxed_bare_face": "each element's outermost atom lies at a depth of 0.0 Å for O, 0.7 Å for Y and 0.9 Å for Cr", "space_group_note": "The group is that without the spins. The cell was relaxed in a magnetic order of lower symmetry.", "hse06_gap_eV": 4.43, "r2scan_rvv10_gap_without_spin_orbit_coupling_eV": 2.53, "spin_orbit_coupling_included": false, "bare_ionisation_energy_eV": 6.52, "bare_electron_affinity_eV": 2.09}, "film": {"formula": "Hf2Te", "space_group": "C2/m", "lattice_lengths_A": [15.157, 3.735, 10.036], "face": "(100)", "cells_in_the_ending": 1, "outer_planes_before_relaxing": "Hf₂Te, Te at 0.8 Å, Hf at 2.1 Å, Hf₂ at 2.5 Å", "on_the_relaxed_bare_face": "each element's outermost atom lies at a depth of 0.0 Å for Te and 0.3 Å for Hf", "note": "The lattice lengths are the unstrained crystal's, and the bare levels the strained film's.", "bare_work_function_eV": 4.03}, "fit": "2 cells of Hf₂Te(100) on 2 of YCrO₃(100), with [010] along [010], in 78.7 Å² and 188 atoms; the film is strained by +4.2% and +0.7% in the plane and −1.3% along its normal", "values": {"electron_barrier_eV": 1.64, "hole_barrier_eV": 2.79, "work_of_separation_J_per_m2": 1.5, "shortest_distance_across_A": 2.03, "interface_dipole_eV": 0.3}, "standard_errors": {}, "definitions": {"electron_barrier_eV": "The substrate's conduction edge less the Fermi level.", "hole_barrier_eV": "The Fermi level less the substrate's valence edge.", "work_of_separation_J_per_m2": "The energy to part the interface into two relaxed slabs, with the film still strained.", "shortest_distance_across_A": "The shortest distance between an atom of the substrate and one of the film.", "interface_dipole_eV": "How far joining raises the film's levels against the substrate's, from where a common vacuum level puts them."}, "search": ["the learned potential PET-MAD, with D3's dispersion, relaxed 32 placings, and has a work of separation of 1.84 J/m² for this one", "YCrO₃ ends, before relaxing and in one cell of its face, in O₂, YO at 0.8 Å, Cr₂O at 1.2 Å, Y at 1.5 Å", "Hf₂Te ends, before relaxing and in one cell of its face, in Hf₂Te, Te at 0.8 Å, Hf at 2.1 Å, Hf₂ at 2.5 Å", "the potential has no spin, and was given Ga in place of Cr"], "other_endings": [], "bonding": "shortest distance across 2.03 Å (Hf–O, the film's atom first); contacts within 1.17 times their covalent radii and 0.7 Å of both atoms' shortest: Hf–O 10.2 per nm² at 2.03–2.61 Å, Hf–Cr 1.3 per nm² at 2.88 Å, Te–Cr 3.8 per nm² at 2.96–3.09 Å, Te–Y 1.3 per nm² at 3.19 Å", "magnetism": ["bulk YCrO₃ is antiferromagnetic, with 2.8 µB on Cr, which came lowest from 4 collinear starts in VASP's r²SCAN before it was relaxed, by 7 meV for each magnetic atom; longer and non-collinear orders weren't tried, and the real crystal's may differ", "in our DFT code's spheres, which differ from VASP's, its magnetic atoms nearest the interface have 2.5 to 2.8 µB on Cr, against 2.2 µB on Cr at the bare face; inside the slab they have 2.3 µB on Cr", "YCrO₃'s cells are counted as magnetic ones, and its slab's moments needn't cancel", "YCrO₃'s edges leave out spin–orbit coupling", "with spins started as in the bulk, the joined cell has 0.1 µB, and its parts 0.0"], "moments_of_the_structures_atoms_bohr_magnetons": [-0.04, 0.04, -0.0, 0.0, 2.22, -2.22, -0.0, -0.0, -0.01, 0.01, -0.0, 0.0, 0.0, -0.0, -2.31, 2.31, 0.0, -0.0, 0.0, -0.0, -0.01, 0.01, 0.0, -0.0, 2.33, -2.33, 0.0, -0.0, -0.0, 0.0, 0.0, -0.0, 0.0, -0.0, -2.33, 2.33, 0.0, 0.0, 0.0, 0.0, 0.0, -0.0, 0.0, -0.0, 2.33, -2.33, -0.0, 0.0, 0.0, -0.01, 0.0, -0.0, -0.0, 0.0, -2.28, 2.29, -0.0, 0.0, -0.03, 0.01, -0.0, 0.0, -0.0, -0.0, 2.54, -2.65, 0.01, 0.01, -0.0, 0.02, -0.04, 0.04, -0.0, 0.0, 2.22, -2.22, -0.0, 0.0, -0.01, 0.01, -0.0, 0.0, 0.0, -0.0, -2.31, 2.31, 0.0, -0.0, 0.0, -0.0, -0.01, 0.01, -0.0, -0.0, 2.33, -2.33, 0.0, 0.0, -0.0, 0.0, 0.0, -0.0, -0.0, 0.0, -2.33, 2.33, -0.0, -0.0, 0.0, -0.0, -0.0, 0.0, 0.0, 0.0, 2.33, -2.33, 0.0, 0.0, -0.0, 0.01, -0.0, -0.0, -0.0, -0.0, -2.27, 2.32, 0.0, -0.0, -0.0, -0.03, 0.0, 0.01, 0.0, -0.02, 2.82, -2.2, 0.01, -0.0, -0.05, 0.04, -0.01, -0.15, -0.23, 0.0, -0.01, 0.04, -0.04, -0.02, -0.0, 0.08, 0.0, 0.0, 0.0, -0.01, 0.02, -0.0, 0.03, -0.1, 0.03, 0.02, -0.01, -0.01, -0.0, 0.0, -0.01, -0.16, -0.23, 0.0, -0.01, 0.04, -0.03, -0.03, -0.0, 0.07, 0.0, 0.0, -0.0, -0.0, 0.02, 0.0, 0.03, 0.01, 0.0, 0.0, 0.01, 0.02, 0.08, -0.02], "structure": {"cell_A": [[0.0, 7.524, 0.0], [-10.454, 0.0, 0.0], [0.0, 0.0, 46.08]], "symbols": "O O Y O Cr Cr O Y O O O O Y O Cr Cr O Y O O O O Y O Cr Cr O Y O O O O Y O Cr Cr O Y O O O O Y O Cr Cr O Y O O O O Y O Cr Cr O Y O O O O Y O Cr Cr O Y O O O O Y O Cr Cr O Y O O O O Y O Cr Cr O Y O O O O Y O Cr Cr O Y O O O O Y O Cr Cr O Y O O O O Y O Cr Cr O Y O O O O Y O Cr Cr O Y O O O O Y O Cr Cr O Y O O Te Hf Hf Te Hf Hf Hf Hf Te Hf Hf Te Te Hf Hf Te Hf Hf Hf Hf Te Hf Hf Te Te Hf Hf Te Hf Hf Hf Hf Te Hf Hf Te Te Hf Hf Te Hf Hf Hf Hf Te Hf Hf Te", "substrate_atoms": 140, "positions_from_the_learned_potential_A": [[-1.74, 3.61, 6.66], [-1.74, 0.15, 6.66], [-2.49, 5.64, 7.26], [-4.69, 1.88, 7.27], [-5.35, 0.13, 7.63], [-5.35, 3.64, 7.63], [-0.31, 5.64, 7.6], [-2.57, 1.88, 7.78], [-3.68, 4.16, 8.61], [-3.68, 7.13, 8.61], [-1.0, 3.37, 9.31], [-1.0, 0.38, 9.32], [-5.09, 5.64, 9.91], [-3.18, 1.88, 10.08], [-2.64, 0.02, 10.3], [-2.64, 3.74, 10.3], [-2.09, 5.64, 10.43], [-0.1, 1.88, 10.72], [-4.2, 4.18, 11.43], [-4.2, 7.11, 11.43], [-1.61, 3.35, 11.99], [-1.61, 0.41, 11.99], [-2.71, 5.64, 12.71], [-4.67, 1.88, 12.89], [-5.23, 0.0, 13.09], [-5.23, 3.76, 13.09], [-0.56, 5.64, 13.28], [-2.52, 1.88, 13.47], [-3.62, 4.17, 14.18], [-3.62, 7.12, 14.18], [-1.01, 3.35, 14.76], [-1.01, 0.41, 14.76], [-5.13, 5.64, 15.47], [-3.17, 1.88, 15.66], [-2.61, 0.0, 15.85], [-2.61, 3.76, 15.85], [-2.06, 5.64, 16.05], [-0.1, 1.88, 16.23], [-4.22, 4.17, 16.95], [-4.22, 7.12, 16.95], [-1.61, 3.35, 17.52], [-1.61, 0.41, 17.52], [-2.71, 5.64, 18.24], [-4.67, 1.88, 18.42], [-5.23, 0.0, 18.62], [-5.23, 3.76, 18.62], [-0.56, 5.64, 18.81], [-2.52, 1.88, 18.99], [-3.62, 4.17, 19.71], [-3.62, 7.12, 19.71], [-1.01, 3.27, 20.3], [-1.04, 0.39, 20.3], [-5.09, 5.64, 21.0], [-3.25, 1.89, 21.34], [-2.64, 7.52, 21.35], [-2.58, 3.74, 21.34], [-2.12, 5.62, 21.57], [-0.02, 1.72, 21.8], [-4.18, 4.23, 22.65], [-4.28, 7.2, 22.55], [-1.61, 3.37, 23.02], [-1.65, 0.22, 23.02], [-2.6, 5.67, 23.78], [-4.83, 2.03, 24.54], [-5.24, 7.47, 24.19], [-5.31, 3.94, 24.13], [-1.09, 4.83, 25.13], [-2.62, 1.78, 24.13], [-3.7, 4.21, 25.66], [-3.58, 7.15, 25.3], [-6.97, 3.61, 6.66], [-6.96, 0.15, 6.66], [-7.72, 5.64, 7.26], [-9.92, 1.88, 7.27], [-0.12, 0.13, 7.63], [-0.13, 3.64, 7.63], [-5.54, 5.64, 7.6], [-7.8, 1.88, 7.78], [-8.91, 4.16, 8.61], [-8.9, 7.13, 8.61], [-6.23, 3.37, 9.31], [-6.23, 0.38, 9.32], [-10.32, 5.64, 9.91], [-8.41, 1.88, 10.08], [-7.86, 0.02, 10.3], [-7.86, 3.74, 10.3], [-7.31, 5.64, 10.43], [-5.33, 1.88, 10.72], [-9.43, 4.18, 11.43], [-9.43, 7.11, 11.43], [-6.83, 3.35, 11.99], [-6.83, 0.41, 11.99], [-7.94, 5.64, 12.71], [-9.9, 1.88, 12.89], [0.0, 0.0, 13.09], [0.0, 3.76, 13.09], [-5.78, 5.64, 13.28], [-7.75, 1.88, 13.47], [-8.85, 4.17, 14.18], [-8.85, 7.12, 14.18], [-6.23, 3.35, 14.76], [-6.23, 0.41, 14.76], [-10.36, 5.64, 15.47], [-8.4, 1.88, 15.66], [-7.84, 0.0, 15.85], [-7.84, 3.76, 15.85], [-7.28, 5.64, 16.05], [-5.32, 1.88, 16.23], [-9.45, 4.17, 16.95], [-9.45, 7.12, 16.95], [-6.83, 3.35, 17.52], [-6.83, 0.41, 17.52], [-7.94, 5.64, 18.24], [-9.9, 1.88, 18.42], [0.0, 0.0, 18.62], [0.0, 3.76, 18.62], [-5.78, 5.64, 18.81], [-7.75, 1.88, 18.99], [-8.85, 4.17, 19.71], [-8.85, 7.12, 19.71], [-6.21, 3.39, 20.35], [-6.23, 0.39, 20.34], [-10.38, 5.67, 20.98], [-8.3, 1.9, 21.27], [-7.84, 7.47, 21.36], [-7.85, 3.83, 21.41], [-7.19, 5.65, 21.71], [-5.47, 1.87, 21.82], [-9.51, 4.22, 22.41], [-9.4, 7.12, 22.35], [-6.79, 3.32, 23.14], [-6.79, 0.48, 23.26], [-8.09, 5.86, 23.88], [-10.1, 1.94, 24.03], [-0.17, 0.38, 25.14], [-10.39, 3.81, 24.08], [-5.81, 5.69, 24.64], [-7.95, 1.99, 24.63], [-8.8, 4.1, 24.98], [-8.86, 7.45, 25.12], [-0.64, 4.1, 39.42], [-2.93, 5.98, 39.28], [-5.26, 4.1, 39.06], [-7.56, 5.98, 38.66], [-10.24, 5.98, 37.39], [-2.53, 4.1, 36.96], [-4.93, 5.98, 36.83], [-7.66, 4.1, 36.45], [-10.35, 4.1, 35.17], [-2.14, 5.97, 34.51], [-4.52, 4.11, 34.49], [-6.84, 5.98, 34.4], [-0.61, 2.24, 31.92], [-2.94, 4.11, 31.84], [-5.31, 2.25, 31.81], [-7.55, 4.13, 31.18], [-10.21, 4.1, 29.9], [-2.47, 2.31, 29.42], [-4.93, 4.12, 29.43], [-7.59, 6.03, 29.02], [-10.25, 6.05, 27.78], [-1.87, 4.1, 26.89], [-4.48, 5.87, 26.83], [-6.82, 4.07, 27.07], [-0.64, 0.34, 39.42], [-2.93, 2.22, 39.28], [-5.26, 0.34, 39.06], [-7.56, 2.22, 38.66], [-10.24, 2.22, 37.39], [-2.53, 0.34, 36.96], [-4.93, 2.22, 36.83], [-7.66, 0.34, 36.45], [-10.35, 0.34, 35.17], [-2.14, 2.21, 34.51], [-4.52, 0.35, 34.49], [-6.84, 2.22, 34.4], [-0.61, 6.01, 31.92], [-2.94, 0.35, 31.84], [-5.31, 6.01, 31.81], [-7.52, 0.35, 31.21], [-10.17, 0.39, 29.93], [-2.48, 5.93, 29.33], [-4.81, 0.37, 29.37], [-7.61, 2.21, 29.05], [-10.22, 2.23, 27.69], [-2.11, 0.42, 27.08], [-4.4, 2.41, 26.9], [-6.62, 0.38, 27.02]], "relaxed_positions_A": [[-1.74, 3.61, 6.66], [-1.74, 0.15, 6.66], [-2.49, 5.64, 7.26], [-4.69, 1.88, 7.27], [-5.35, 0.13, 7.63], [-5.35, 3.64, 7.63], [-0.31, 5.64, 7.6], [-2.57, 1.88, 7.78], [-3.68, 4.16, 8.61], [-3.68, 7.13, 8.61], [-1.0, 3.37, 9.31], [-1.0, 0.38, 9.32], [-5.09, 5.64, 9.91], [-3.18, 1.88, 10.08], [-2.64, 0.02, 10.3], [-2.64, 3.74, 10.3], [-2.09, 5.64, 10.43], [-0.1, 1.88, 10.72], [-4.2, 4.18, 11.43], [-4.2, 7.11, 11.43], [-1.61, 3.35, 11.99], [-1.61, 0.41, 11.99], [-2.71, 5.64, 12.71], [-4.67, 1.88, 12.89], [-5.23, 0.0, 13.09], [-5.23, 3.76, 13.09], [-0.56, 5.64, 13.28], [-2.52, 1.88, 13.47], [-3.62, 4.17, 14.18], [-3.62, 7.12, 14.18], [-1.01, 3.35, 14.76], [-1.01, 0.41, 14.76], [-5.13, 5.64, 15.47], [-3.17, 1.88, 15.66], [-2.61, 0.0, 15.85], [-2.61, 3.76, 15.85], [-2.06, 5.64, 16.05], [-0.1, 1.88, 16.23], [-4.22, 4.17, 16.95], [-4.22, 7.12, 16.95], [-1.61, 3.35, 17.52], [-1.61, 0.41, 17.52], [-2.71, 5.64, 18.24], [-4.67, 1.88, 18.42], [-5.23, 0.0, 18.62], [-5.23, 3.76, 18.62], [-0.56, 5.64, 18.81], [-2.52, 1.88, 18.99], [-3.62, 4.17, 19.71], [-3.62, 7.12, 19.71], [-1.03, 3.28, 20.27], [-1.04, 0.39, 20.26], [-5.12, 5.66, 21.01], [-3.19, 1.87, 21.33], [-2.63, 7.49, 21.35], [-2.61, 3.76, 21.35], [-2.07, 5.62, 21.53], [-0.03, 1.72, 21.77], [-4.17, 4.23, 22.52], [-4.22, 7.18, 22.52], [-1.65, 3.41, 23.01], [-1.62, 0.18, 23.01], [-2.71, 5.68, 23.69], [-4.81, 1.99, 24.33], [-5.29, 7.58, 24.25], [-5.32, 3.9, 24.23], [-1.13, 5.0, 25.1], [-2.65, 1.75, 23.98], [-3.76, 4.27, 25.62], [-3.55, 7.2, 25.36], [-6.97, 3.61, 6.66], [-6.96, 0.15, 6.66], [-7.72, 5.64, 7.26], [-9.92, 1.88, 7.27], [-0.12, 0.13, 7.63], [-0.13, 3.64, 7.63], [-5.54, 5.64, 7.6], [-7.8, 1.88, 7.78], [-8.91, 4.16, 8.61], [-8.9, 7.13, 8.61], [-6.23, 3.37, 9.31], [-6.23, 0.38, 9.32], [-10.32, 5.64, 9.91], [-8.41, 1.88, 10.08], [-7.86, 0.02, 10.3], [-7.86, 3.74, 10.3], [-7.31, 5.64, 10.43], [-5.33, 1.88, 10.72], [-9.43, 4.18, 11.43], [-9.43, 7.11, 11.43], [-6.83, 3.35, 11.99], [-6.83, 0.41, 11.99], [-7.94, 5.64, 12.71], [-9.9, 1.88, 12.89], [0.0, 0.0, 13.09], [0.0, 3.76, 13.09], [-5.78, 5.64, 13.28], [-7.75, 1.88, 13.47], [-8.85, 4.17, 14.18], [-8.85, 7.12, 14.18], [-6.23, 3.35, 14.76], [-6.23, 0.41, 14.76], [-10.36, 5.64, 15.47], [-8.4, 1.88, 15.66], [-7.84, 0.0, 15.85], [-7.84, 3.76, 15.85], [-7.28, 5.64, 16.05], [-5.32, 1.88, 16.23], [-9.45, 4.17, 16.95], [-9.45, 7.12, 16.95], [-6.83, 3.35, 17.52], [-6.83, 0.41, 17.52], [-7.94, 5.64, 18.24], [-9.9, 1.88, 18.42], [0.0, 0.0, 18.62], [0.0, 3.76, 18.62], [-5.78, 5.64, 18.81], [-7.75, 1.88, 18.99], [-8.85, 4.17, 19.71], [-8.85, 7.12, 19.71], [-6.23, 3.38, 20.3], [-6.2, 0.43, 20.28], [-10.35, 5.66, 20.99], [-8.35, 1.9, 21.22], [-7.82, 7.51, 21.37], [-7.84, 3.8, 21.4], [-7.25, 5.66, 21.63], [-5.41, 1.9, 21.8], [-9.51, 4.14, 22.41], [-9.41, 7.12, 22.34], [-6.79, 3.37, 23.04], [-6.79, 0.5, 23.06], [-8.03, 5.82, 23.83], [-10.1, 1.93, 23.97], [-0.05, 0.38, 25.17], [-10.46, 3.81, 24.08], [-5.79, 5.76, 24.59], [-7.96, 2.01, 24.45], [-8.84, 4.09, 24.95], [-8.68, 7.47, 25.03], [-0.79, 4.22, 39.33], [-3.09, 6.1, 39.19], [-5.42, 4.21, 38.97], [-7.72, 6.09, 38.57], [-10.39, 6.1, 37.29], [-2.69, 4.22, 36.86], [-5.08, 6.1, 36.74], [-7.81, 4.22, 36.36], [-10.51, 4.22, 35.07], [-2.29, 6.09, 34.42], [-4.67, 4.22, 34.39], [-7.0, 6.09, 34.31], [-0.76, 2.36, 31.83], [-3.09, 4.23, 31.75], [-5.47, 2.37, 31.72], [-7.69, 4.25, 31.09], [-10.34, 4.26, 29.77], [-2.63, 2.43, 29.3], [-5.04, 4.22, 29.36], [-7.76, 6.2, 28.93], [-10.35, 6.24, 27.61], [-1.93, 4.2, 26.79], [-4.61, 5.92, 26.72], [-6.97, 4.2, 27.06], [-0.79, 0.45, 39.33], [-3.09, 2.33, 39.19], [-5.42, 0.45, 38.97], [-7.72, 2.33, 38.57], [-10.39, 2.34, 37.29], [-2.69, 0.46, 36.86], [-5.08, 2.34, 36.74], [-7.81, 0.45, 36.36], [-10.51, 0.46, 35.07], [-2.29, 2.32, 34.42], [-4.67, 0.46, 34.39], [-7.0, 2.33, 34.31], [-0.76, 6.12, 31.83], [-3.09, 0.47, 31.75], [-5.47, 6.13, 31.72], [-7.68, 0.48, 31.17], [-10.3, 0.48, 29.85], [-2.62, 6.04, 29.21], [-4.91, 0.48, 29.29], [-7.8, 2.28, 28.95], [-10.38, 2.3, 27.59], [-2.29, 0.46, 26.98], [-4.5, 2.57, 26.86], [-6.65, 0.51, 26.95]], "largest_force_eV_per_A": 0.069}, "notes_on_the_results": {"warnings": ["The crystals have begun to react or mix, and the values include that. These atoms have lost at least half of their shortest bonds to their own crystal, and are bonded to the other: 1 O of YCrO₃ (from Y to Hf) and 1 Cr of YCrO₃ (from O to Hf)."]}, "run_times": ["structure search with the learned potential PET-MAD and D3 (188 atoms): 301 s on 16 vCPUs (Intel Xeon).", "r²SCAN+rVV10 potentials and edges of a bulk crystal in our DFT code (20 atoms): 12 s on 16 vCPUs (AMD EPYC).", "HSE06 band edges of a bulk crystal in our DFT code (20 atoms): 19 s on 16 vCPUs (AMD EPYC).", "r²SCAN+rVV10 relaxation of a slab in our DFT code, 4 runs (48 to 188 atoms): 92 to 4,413 s each on 16 vCPUs (AMD EPYC, Intel Xeon).", "r²SCAN+rVV10 single point of a slab in our DFT code, 2 runs (140 to 188 atoms): 145 to 2,542 s each on 60 vCPUs (Intel Xeon).", "r²SCAN+rVV10 single point of a slab in our DFT code (48 atoms): 93 s on 16 vCPUs (Intel Xeon)."]}